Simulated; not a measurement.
{"formula": "CuSc7Cl12", "space_group": "R-3", "property": "magnetic ground state among collinear orders", "method": {"name": "r²SCAN", "program": "dft", "known_error": "On oxides and halides that come out as metals without a U in our tests, it told rightly whether a magnet has a net moment or is an antiferromagnet in 25 of 44, and gave moments to 32 of 38 that have no magnetic order. Its competing phases and elements may have used any of our builds. Put on one zero, their energies agreed within 0.13 meV per atom in nine of ten, but about one magnetic run in fifty ended in another state."}, "notes": ["The moments are spins alone, and a site's is that within a sphere whose radius is about 0.4 of its atom's shortest bond.", "A label such as Sc1 counts that element's sites, in the structure's order.", "Without a U, r²SCAN can turn an insulating oxide or halide with moments into a metal.", "r²SCAN can give a metal moments that are too large, or that the real one lacks, and can choose the wrong order."], "caution": "Some of these results are doubtful; see the notes after them.", "values": {"magnetic_order": "antiferromagnetic", "kind_of_order_is_decided_in_this_method": true, "net_moment_μB_per_formula_unit": 0.0, "site_moments_μB": {"Cu": [0.04, -0.04], "Sc1": [0.5, -0.5], "Sc2": [0.07, -0.07]}, "list_of_orders": [{"order": "the ground state's order (spins opposed in 2/3 of the Sc1–Sc1 pairs at 8.23 Å)", "energy_meV_per_magnetic_atom": -12.4}, {"order": "spins opposed in all of the Sc1–Sc1 pairs at 8.23 Å", "energy_meV_per_magnetic_atom": -2.5}, {"order": "parallel spins", "energy_meV_per_magnetic_atom": 0}, {"order": "spins opposed in 1/3 of the Sc1–Sc1 pairs at 8.23 Å", "energy_meV_per_magnetic_atom": 3.1}]}, "structure": {"cell": {"a": 13.28, "c": 9.013}, "sites": [["Cu", "3a", 0, 0, 0], ["Sc", "3b", 0, 0, 0.5], ["Sc", "18f", 0.0455, 0.1699, 0.8427], ["Cl", "18f", 0.0239, 0.5851, 0.6604], ["Cl", "18f", 0.0488, 0.1773, 0.3359]], "relaxed_in": "r²SCAN", "starting_structure": "a guess, made by putting other elements into another crystal's structure, and relaxing or resizing it with learned potentials"}, "ground_state": {"method": "r²SCAN", "program": "dft", "energy_above_hull_meV_per_atom": 0}, "notes_on_the_results": {"notes": ["By their coarse meshes of k-points, the list's energies can be several meV off.", "Spins are opposed in 2/3 of the Sc1–Sc1 pairs at 8.23 Å and in none at 9.01 Å. The spins form alternating (110) layers, 6.6 Å apart. With its spins parallel, the net moment is 1.44 μB per formula unit, which counts the spin outside the spheres too.", "This is the lowest state found from seven collinear starts. The list's distances and energies, per magnetic atom, are from rougher runs with fewer k-points, on the structure relaxed from parallel spins. With the full k-points, and relaxed only where that promised a gain, this state lies 12.2 meV per magnetic atom below parallel spins. Relaxing this order promised next to no gain, so its structure is the one to which the parallel start relaxed. The list leaves out the state without moments, which lies at +100. The atoms that count as magnetic here are 1/7 of the Sc.", "The ground state's Fermi level lies about 0.4 eV above a gap of about 0.3 eV, with 4 electrons between them for every 40 atoms."]}}